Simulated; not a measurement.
{"series": "Adsorption of SiF4 on layered materials", "what_changes": "the material", "about": "These values are gathered from the members' own records, and the series may have further members that aren't given here. A pair of members is compared in the methods that have both. The methods disagree on it if two put it in opposite orders, each by more than any stated margin, and it's otherwise too close to tell if one is within that margin. Signs are counted likewise. A percentage is null where the mean size is within the margin. Agreement between methods doesn't show that they're right.", "quantities": [{"quantity": "adsorption energy, in eV", "methods_and_checks": ["Plane-wave PAW DFT, with one adsorbate in a periodic slab's cell. A learned potential proposed the poses, r²SCAN+rVV10 relaxed the best, and the other functionals took its lowest structure, which they relaxed again on metals and left as it was elsewhere, so another form may be lower in them. Each value is for the lowest structure found in which the adsorbate stays whole, counted from the clean slab and the free adsorbate, and is negative for binding. A member that reacted in every start, or in effect in its lowest structure, is missing. Reactions weren't searched for and no barrier was calculated, so a member with no remark on a lower product may be only metastable too. Members can also differ in their cell, as each one's coverage shows, and unlike surfaces in their slab's thickness and in how fully they're ended."], "members": [{"member": "a free sheet of graphene", "note": "0.8 per nm²; no bond to the surface; its class is unchecked against measurements", "r²SCAN+rVV10": -0.26, "rev-vdW-DF2": -0.21, "RPBE-D3": -0.2}, {"member": "a free monolayer of h-BN", "note": "0.7 per nm²; no bond to the surface; its class is unchecked against measurements", "r²SCAN+rVV10": -0.26, "rev-vdW-DF2": -0.19, "RPBE-D3": -0.19, "HSE06-D3": -0.23, "ωB97M-V": -0.26}, {"member": "a free monolayer of MoS₂", "note": "0.7 per nm²; no bond to the surface; its class is unchecked against measurements", "r²SCAN+rVV10": -0.25, "rev-vdW-DF2": -0.2, "RPBE-D3": -0.23, "HSE06-D3": -0.32, "ωB97M-V": -0.27}, {"member": "a free monolayer of WS₂", "note": "0.7 per nm²; no bond to the surface; its class is unchecked against measurements", "r²SCAN+rVV10": -0.25, "rev-vdW-DF2": -0.2, "RPBE-D3": -0.24, "HSE06-D3": -0.34, "ωB97M-V": -0.27}, {"member": "a free monolayer of WSe₂", "note": "0.7 per nm²; no bond to the surface; its class is unchecked against measurements", "r²SCAN+rVV10": -0.25, "rev-vdW-DF2": -0.19, "RPBE-D3": -0.25, "HSE06-D3": -0.34, "ωB97M-V": -0.26}], "agreement": {"margin": 0.05, "all methods": {"on_each_member's_sign": {"agree": 5, "disagree": 0}, "on_each_pair's_order": {"agree": 0, "disagree": 0, "too_close_to_tell": 10}}, "rev-vdW-DF2 against r²SCAN+rVV10": {"on_each_member's_sign": {"agree": 5, "disagree": 0}, "on_each_pair's_order": {"agree": 0, "disagree": 0, "too_close_to_tell": 10}, "mean_difference": 0.056, "mean_absolute_difference_as_percent_of_the_mean_size": 22.0, "mean_absolute_difference_in_changes_between_members_as_percent_of_their_mean_size": null}, "RPBE-D3 against r²SCAN+rVV10": {"on_each_member's_sign": {"agree": 5, "disagree": 0}, "on_each_pair's_order": {"agree": 0, "disagree": 0, "too_close_to_tell": 10}, "mean_difference": 0.032, "mean_absolute_difference_as_percent_of_the_mean_size": 12.6, "mean_absolute_difference_in_changes_between_members_as_percent_of_their_mean_size": null}, "HSE06-D3 against r²SCAN+rVV10": {"on_each_member's_sign": {"agree": 4, "disagree": 0}, "on_each_pair's_order": {"agree": 0, "disagree": 0, "too_close_to_tell": 6}, "mean_difference": -0.055, "mean_absolute_difference_as_percent_of_the_mean_size": 27.7, "mean_absolute_difference_in_changes_between_members_as_percent_of_their_mean_size": null}, "ωB97M-V against r²SCAN+rVV10": {"on_each_member's_sign": {"agree": 4, "disagree": 0}, "on_each_pair's_order": {"agree": 0, "disagree": 0, "too_close_to_tell": 6}, "mean_difference": -0.0125, "mean_absolute_difference_as_percent_of_the_mean_size": 5.0, "mean_absolute_difference_in_changes_between_members_as_percent_of_their_mean_size": null}}}]}